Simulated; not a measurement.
{"formula": "KGeH", "space_group": "P2_1/m", "property": "effective masses", "method": {"name": "r²SCAN+rVV10 without spin–orbit coupling or phonons, as the bare bands' conductivity masses, averaged over each edge's carriers at 300 K", "program": "The DFT code and BoltzTraP2 26.3.1", "known_error": "In our tests against HSE06 with spin–orbit coupling, r²SCAN's mean masses were 8% off for the electrons of 12 semiconductors and 13% off for the holes of nine, which were mostly too light."}, "notes": ["The layers lie in the ab plane.", "A carrier's mass is the harmonic mean over directions.", "The distance to the next band is the least at one k-point, among the states within 0.1 eV of the edge.", "Coordinates of k are in the reciprocal axes of the conventional cell."], "caution": "The crystal's structure or ground state is in some doubt; see the notes after the results.", "structure": {"cell": {"a": 5.104, "b": 4.115, "c": 6.782, "beta": 110.92}, "sites": [["K", "2e", 0.1683, 0.25, 0.2984], ["Ge", "2e", 0.4209, 0.25, 0.8744], ["H", "2e", 0.1157, 0.25, 0.8923]], "relaxed_in": "r²SCAN+rVV10", "starting_structure": "a guess, made by putting other elements into another crystal's structure, and relaxing or resizing it with learned potentials"}, "values": {"electron_mass_mₑ": 0.18, "electron_masses_by_direction_mₑ": {"along b": 0.084, "at 12° from the normal to the ab plane": 0.22, "at 12° from a": 2.2}, "electron_mass_within_layers_mₑ": 0.16, "electron_density_of_states_mass_mₑ": 0.5, "effective_density_of_conduction_states_at_300_K_per_cm3": 8.8e+18, "conduction_bottom_at": "near k = (0.16, 0, 0.38)", "distance_to_the_next_conduction_band_eV": 1.25, "hole_mass_mₑ": 0.89, "hole_masses_by_direction_mₑ": {"at 9° from the normal to the ab plane": 0.37, "along b": 2.6, "at 9° from a": 3.8}, "hole_mass_within_layers_mₑ": 2.8, "hole_density_of_states_mass_mₑ": 2.4, "effective_density_of_valence_states_at_300_K_per_cm3": 9.3e+19, "valence_top_at": "near k = (0.29, 0, 0.32)", "distance_to_the_next_valence_band_eV": 0.62}, "ground_state": {"method": "r²SCAN+rVV10", "program": "dft", "energy_above_hull_meV_per_atom": 0, "magnetic_order": "none"}, "notes_on_the_results": {"notes": ["The remaining notes are on the crystal's structure and ground state.", "At its size, the gap in r²SCAN+rVV10 is typically 20 to 40% too narrow, by our tests, and can be under half the real one."]}, "run_times": {"this_property": ["r²SCAN+rVV10 single point with band energies, 2 runs (6 atoms, 160 k-points): 4 s (bands at 2 k-points) and 9 s (bands at 117 k-points) on 4 vCPUs (AMD EPYC).", "r²SCAN+rVV10 single point with band energies, 4 runs (6 atoms, 160 k-points): from 6 s (bands at 245 k-points) to 7 s (bands at 320 k-points) on 16 vCPUs (AMD EPYC), summing to 27 s.", "BoltzTraP2, band interpolation and Boltzmann transport (6 atoms, 2 bands, 609 irreducible k-points): 7 s on 4 vCPUs (AMD EPYC).", "Together these used 8.5 vCPU-minutes."]}}